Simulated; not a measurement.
{"interface": "coincidence interface of RhAl(110) with O-terminated α-quartz SiO2(0001)", "series": ["Clean interfaces of RhAl(110) with liners and caps", "Clean interfaces of conductors with O-terminated α-quartz SiO2(0001)"], "method": "Plane-wave PAW r²SCAN in our DFT code, at 0 K, with a smooth cutoff centred on 540 eV. The cell is a superlattice of 224 atoms and 125 Å², with no vacuum. The wire, RhAl, has its own lattice, and its partner is strained to fit. The atoms and the period were relaxed with 3×2 k-points in the plane and 0.25 eV of Gaussian smearing. The works are from single points with 5×3 k-points and 0.2 eV, extrapolated to no smearing, each with a search for lower electronic states, magnetic ones included. The superlattice's k-points are staggered along z on purpose, for which our DFT code can warn of an asymmetric mesh. A parted cell has 13 Å of vacuum and a dipole correction, and was shaken and relaxed, with the atoms at the superlattice's second interface held. No reconstruction of a bare face was searched for. r²SCAN+rVV10, PBEsol and RPBE are single points on those structures, scaled to their own volumes of RhAl.", "search": "The learned potentials PET-MAD-XS and PET-MAD proposed forms of a slab, in three independent searches. They made 176 relaxations and 240 short anneals, over translations of one crystal and over the number of RhAl formula units at the interface. DFT's low forms then had 24 anneals of 20 ps on another learned potential. The first three searches were then repeated from new seeds, and DFT's low forms had 120 more anneals, of 40 ps. The orientation and the partner's termination were chosen, and not searched. The interface was kept sharp, so mixing and reaction weren't tried. The wire's termination was chosen too, and it kept its formula, though a real interface may be richer in one of its elements. r²SCAN relaxed 83 of the forms. The lowest (on the finer mesh, where several were close), or a more symmetric one within 0.03 eV of it, was closed into the superlattice, whose second interface is as cut. That was relaxed again when shaken. Nothing there was over 0.05 eV lower.", "known_errors": "On the same structures of nine interfaces with small repeats and no magnetic metal, two of them with compound wires, VASP's r²SCAN (with rVV10 for one), on other k-points, gave works of separation within 0.05 J/m², and within 1.4%, of our DFT code's. In 12 interfaces with elemental wires that were drawn at random, and in five on SiO2, further anneals of twice the length, from another seed, found no form over 0.05 eV lower. No conductor's thickness was tested. A real liner is often amorphous, off its formula, oxidised or mixed with the wire, and a small cell has no widely spaced misfit dislocations.", "lab_check": "This sort missed its lab check, of works of adhesion. Differences between pairs were off by 1.35 J/m², or 143% of their measured size. Ours was the weakest of the one to three interfaces that we calculated for a pair. Those are at 0 K, and their bare faces can be far more reactive than real ones, while most measurements were made hot.", "doubts": ["Some of these results are doubtful; see the notes after them."], "works": {"about": "The work of adhesion parts the two materials, and leaves a perfect face of RhAl, for which any atoms come from or go to its bulk. Where the interface had moved the partner's atoms far, its face was also relaxed as cut, and the lower one counts. The work of separation leaves each face with the atoms that it had at the interface, in the nearest minimum, which needn't be their lowest. The last work parts the wire itself, and leaves its 22 nearest atoms in the cell on the partner, in the nearest minimum. The cut just behind its first, partial layer wasn't tried, and may be weaker.", "work_of_adhesion_J_m2": {"r²SCAN": 4.9, "r²SCAN+rVV10": 5.23, "PBEsol": 4.61, "RPBE": 3.91}, "work_of_separation_J_m2": {"r²SCAN": 5.13, "r²SCAN+rVV10": 5.46, "PBEsol": 4.86, "RPBE": 4.15}, "work_of_parting_within_the_wire_J_m2": {"r²SCAN": 3.95, "r²SCAN+rVV10": 4.46, "PBEsol": 4.29, "RPBE": 3.27}, "bonds_that_the_partners_bare_face_formed_in_r²SCAN_A": {"O-O": [1.61, 1.61, 1.61, 1.61, 1.61, 1.62]}, "weaker_cut_by_the_works_of_separation_and_of_parting": {"within the wire": ["r²SCAN", "r²SCAN+rVV10", "PBEsol", "RPBE"]}}, "r²SCAN": {"surface_cells_of_wire_and_partner": [10, 6], "angle_between_their_shortest_lattice_vectors_deg": 0.0, "wire_strain_percent": 0, "partner_principal_strains_percent": [0.9, -1.1], "wire_thickness_A": 12.4, "partner_thickness_A": 11.0, "wire_atoms_in_a_full_layer": 20, "wire_atoms_added_at_the_interface": 2, "wires_outer_layers": [{"atoms": 2, "spacing_from_the_partners_first_layer_A": 0.04}, {"atoms": 20, "spacing_from_the_partners_first_layer_A": 2.06}], "pairs_across_the_interface": {"Al-O": {"shortest_A": 1.72, "within_2.24_A": {"pairs_per_nm2": 12.8, "mean_A": 1.83}}, "Al-Si": {"shortest_A": 2.69, "within_2.78_A": {"pairs_per_nm2": 0.8, "mean_A": 2.69}}, "Rh-O": {"shortest_A": 2.26, "within_2.5_A": {"pairs_per_nm2": 2.4, "mean_A": 2.31}}, "Rh-Si": {"shortest_A": 3.27}}, "layers": {"the wire's first layer": {"Al": {"atoms": 2, "bader_charge_e": 2.46, "range_of_heights_A": 0.09}}, "the wire's second layer": {"Al": {"atoms": 9, "bader_charge_e": 2.09, "range_of_heights_A": 0.25}, "Rh": {"atoms": 11, "bader_charge_e": -1.65, "range_of_heights_A": 0.33}}, "the partner's first layer": {"O": {"atoms": 6, "bader_charge_e": -1.61, "range_of_heights_A": 1.44}}, "the wire's middle": {"Al": {"atoms": 20, "bader_charge_e": 2.16}, "Rh": {"atoms": 20, "bader_charge_e": -2.06}}, "the partner's middle": {"O": {"atoms": 24, "bader_charge_e": -1.68}, "Si": {"atoms": 7, "bader_charge_e": 3.37}}}, "work_functions_of_the_bare_faces_eV": {"wire": 4.91}, "sum_of_the_sizes_of_the_atoms_moments_muB": {"joined": 0.0, "parted between the materials": 0.0, "parted within the wire": 4.5}, "with_more_or_fewer_of_the_wires_atoms": {"about": "These are on the relaxations' mesh, with atoms taken from or given to bulk RhAl. The search's slabs have only about 8 Å of the wire, with a free face, and could slide and rebuild. Their silica's far side is bare and held as cut. "}}, "structure": {"about": "The superlattice's repeat, relaxed in r²SCAN, in Å. The interface is at z = 11.71, with the wire below it, and x is the wire's [001].", "cell": [[0.0, -8.425, 0.0], [14.893, 0.0, 0.0], [0.569, 0.2, 23.412]], "atoms": ["Al 10.593 -0.753 0.021", "Al 4.716 -5.036 0.026", "Al 1.743 -0.856 0.123", "Rh 12.223 -7.294 0.125", "Rh 9.065 -7.192 0.186", "Rh 6.030 -7.341 0.192", "Rh 6.085 -2.981 0.193", "Rh 12.112 -3.000 0.198", "Rh 0.259 -3.018 0.199", "Rh 0.202 -7.354 0.217", "Rh 3.105 -3.166 0.218", "Rh 3.170 -7.258 0.220", "Rh 9.143 -3.028 0.224", "Al 10.637 -7.156 2.079", "Rh 12.122 -5.085 2.113", "Al 13.597 -2.954 2.115", "Al 7.638 -2.942 2.128", "Al 7.613 -7.165 2.133", "Rh 0.200 -5.061 2.133", "Al 13.606 -7.187 2.142", "Al 10.629 -2.957 2.151", "Rh 9.132 -5.054 2.159", "Rh 6.172 -5.050 2.161", "Rh 9.135 -0.828 2.162", "Al 4.659 -2.949 2.167", "Rh 12.102 -0.830 2.168", "Al 1.688 -7.166 2.169", "Al 4.665 -7.177 2.173", "Rh 3.209 -0.860 2.187", "Rh 3.184 -5.080 2.188", "Rh 6.160 -0.845 2.188", "Rh 0.188 -0.885 2.192", "Al 1.693 -2.977 2.193", "Al 13.610 -5.064 4.182", "Al 10.623 -5.062 4.195", "Al 10.633 -0.838 4.208", "Al 1.693 -0.853 4.212", "Al 1.690 -5.066 4.219", "Al 7.636 -0.839 4.220", "Al 13.593 -0.855 4.223", "Al 4.666 -5.056 4.225", "Al 7.658 -5.051 4.226", "Rh 12.114 -2.964 4.244", "Rh 12.110 -7.152 4.251", "Al 4.688 -0.846 4.252", "Rh 9.135 -7.157 4.255", "Rh 0.202 -7.172 4.258", "Rh 9.134 -2.937 4.267", "Rh 0.196 -2.958 4.275", "Rh 6.165 -2.949 4.280", "Rh 6.160 -7.142 4.282", "Rh 3.185 -2.949 4.286", "Rh 3.184 -7.164 4.290", "Rh 12.110 -5.059 6.299", "Rh 12.107 -0.848 6.310", "Rh 0.203 -5.059 6.312", "Rh 0.210 -0.848 6.322", "Rh 9.127 -0.836 6.333", "Rh 9.134 -5.045 6.339", "Rh 3.180 -0.840 6.343", "Rh 3.186 -5.048 6.343", "Rh 6.159 -5.041 6.346", "Al 13.603 -7.172 6.353", "Rh 6.169 -0.831 6.354", "Al 10.613 -7.162 6.364", "Al 10.626 -2.949 6.368", "Al 13.596 -2.953 6.370", "Al 1.698 -7.166 6.378", "Al 1.693 -2.949 6.387", "Al 7.653 -7.157 6.391", "Al 4.675 -2.946 6.394", "Al 7.650 -2.939 6.395", "Al 4.678 -7.156 6.402", "Al 13.604 -5.082 8.378", "Rh 12.118 -7.197 8.385", "Rh 12.104 -2.951 8.394", "Rh 0.220 -7.179 8.423", "Rh 0.204 -2.944 8.425", "Al 13.653 -0.838 8.428", "Al 10.620 -5.060 8.429", "Al 1.682 -5.054 8.430", "Al 10.570 -0.850 8.435", "Rh 3.188 -7.147 8.440", "Al 7.636 -5.049 8.440", "Al 4.653 -0.835 8.444", "Rh 6.167 -2.922 8.449", "Rh 9.138 -7.166 8.456", "Rh 3.182 -2.958 8.458", "Rh 6.167 -7.159 8.458", "Rh 9.136 -2.933 8.472", "Al 1.682 -0.849 8.475", "Al 4.674 -5.048 8.485", "Al 7.671 -0.821 8.522", "Rh 15.014 -5.024 10.342", "Rh 12.145 -0.949 10.350", "Rh 12.095 -4.999 10.363", "Rh 3.149 -0.876 10.394", "Rh 6.180 -5.084 10.399", "Rh 3.121 -5.148 10.404", "Rh 6.108 -0.890 10.406", "Rh 9.151 -5.124 10.412", "Rh 15.071 -0.983 10.493", "Rh 9.194 -0.826 10.550", "Al 7.635 -2.856 10.657", "Rh 13.537 -7.177 10.673", "Al 10.802 -7.202 10.690", "Al 4.639 -7.110 10.691", "Al 1.588 -7.193 10.715", "Al 4.703 -2.966 10.761", "Al 1.685 -2.981 10.761", "Al 13.566 -3.027 10.822", "Al 10.637 -2.916 10.871", "Al 7.709 -7.166 10.906", "O 5.055 -8.110 12.119", "O 2.256 -3.939 12.179", "O 7.807 -3.775 12.184", "O 1.496 -6.941 12.441", "O 4.520 -2.760 12.502", "O 10.801 -7.010 12.540", "Al 13.121 -0.963 12.562", "O 7.318 -6.974 12.630", "Al 10.890 -5.178 12.648", "O 10.305 -3.341 12.679", "O 13.458 -2.783 12.696", "O 9.422 -0.824 12.799", "O 14.685 -0.430 13.034", "Si 3.411 -3.609 13.298", "Si 6.136 -7.833 13.319", "Si 8.832 -3.611 13.406", "Si 10.383 -8.248 13.525", "O 12.339 -5.060 13.556", "Si 0.934 -7.865 13.615", "O 4.141 -4.920 13.913", "O 6.737 -0.784 13.923", "Si 13.260 -3.829 13.944", "O 11.894 -0.608 13.983", "O 9.442 -5.093 13.985", "O 2.150 -0.318 14.241", "O 14.659 -4.411 14.493", "O 2.678 -2.878 14.540", "O 5.355 -7.127 14.553", "O 8.114 -2.910 14.660", "O 15.150 -7.018 14.815", "O 9.959 -7.489 14.899", "O 12.569 -2.919 15.100", "Si 4.602 -5.839 15.150", "Si 7.177 -1.661 15.186", "Si 2.247 -1.531 15.297", "Si 9.537 -6.007 15.384", "Si 12.108 -1.435 15.468", "Si 14.717 -5.659 15.535", "O 5.828 -2.090 15.981", "O 3.283 -6.215 16.011", "O 0.803 -1.698 16.013", "O 8.089 -6.012 16.031", "O 10.675 -1.462 16.145", "O 5.633 -5.123 16.186", "O 13.263 -5.859 16.204", "O 8.107 -0.882 16.257", "O 10.661 -5.359 16.338", "O 13.251 -0.741 16.357", "O 3.343 -1.224 16.435", "O 0.883 -5.286 16.681", "Si 6.974 -5.406 17.037", "Si 4.802 -1.455 17.069", "Si 14.629 -1.204 17.111", "Si 9.443 -1.080 17.133", "Si 12.044 -5.500 17.187", "Si 2.368 -5.613 17.194", "O 5.292 -0.010 17.586", "O 7.492 -4.013 17.647", "O 2.958 -4.234 17.780", "O 9.744 -8.105 17.874", "O 15.168 0.070 17.945", "O 12.349 -4.121 17.973", "O 14.354 -2.433 18.115", "O 9.331 -2.280 18.196", "O 6.783 -6.440 18.256", "O 11.909 -6.688 18.264", "O 4.704 -2.414 18.374", "O 2.296 -6.699 18.385", "Si 6.035 -7.742 18.836", "Si 8.430 -3.455 18.838", "Si 13.467 -3.486 18.957", "Si 10.847 -7.670 18.982", "Si 3.786 -3.581 18.995", "Si 1.276 -7.742 19.057", "O 9.351 -4.638 19.419", "O 11.593 -0.586 19.456", "O 7.068 -0.355 19.495", "O 14.433 -4.651 19.543", "O 2.176 -0.481 19.713", "O 4.697 -4.687 19.716", "O 4.992 -7.279 19.993", "O 7.536 -2.869 20.037", "O 2.755 -2.993 20.111", "O 12.785 -2.750 20.204", "O 15.322 -7.000 20.218", "O 10.177 -6.946 20.240", "Si 7.252 -1.424 20.704", "Si 12.272 -1.311 20.727", "Si 9.768 -5.462 20.756", "Si 4.693 -5.902 20.787", "Si 14.706 -5.634 20.788", "Si 2.271 -1.636 20.821", "O 13.456 -0.398 21.310", "O 10.957 -4.730 21.536", "O 3.283 -5.985 21.590", "O 5.921 -1.586 21.620", "O 0.868 -1.764 21.620", "O 8.456 -0.955 21.654", "O 13.466 -5.752 21.831", "O 8.568 -5.668 21.832", "O 5.820 -5.611 21.922", "O 0.830 -4.957 21.922", "O 11.268 -1.559 21.979", "O 3.319 -1.209 22.040", "Al 14.546 -0.772 22.608", "Al 2.395 -5.008 22.828", "Al 5.042 -0.738 22.899", "Al 11.279 -4.904 23.243", "Al 14.211 -4.830 23.274", "Al 8.151 -4.800 23.315", "Al 8.229 -0.649 23.361"]}, "notes_on_the_results": {"doubts": ["The searches didn't all end on one form, so a lower one may have been missed.", "Every layer of the partner has left its own lattice, by 0.22 Å or more, so the values are for that distorted crystal.", "The bare, oxygen-rich face pairs its oxygens in ways that differ from case to case, and the lowest wasn't searched for, so its works may be high.", "For the parted cell our DFT code warned of changed_order (in r²SCAN, r²SCAN+rVV10 and PBEsol)."]}, "run_times": ["search for the interface's forms with the learned potentials PET-MAD-XS and PET-MAD, 6 runs (182 atoms): 1,002 to 3,234 s each on 16 vCPUs (AMD EPYC, Intel Xeon).", "r²SCAN relaxation of a bulk crystal, in our DFT code, 2 runs (2 to 9 atoms): 7 to 9 s each on 8 vCPUs (AMD EPYC).", "r²SCAN relaxation, in our DFT code, 12 runs (178 to 204 atoms): 18 to 27 s each on one H100.", "r²SCAN relaxation, in our DFT code, 80 runs (178 to 224 atoms): 13 to 60 s each on one H200.", "anneals by molecular dynamics, and relaxations with a learned potential, and not DFT, 21 runs (182 to 204 atoms): 376 to 1,018 s each on one shared H100.", "r²SCAN single point, in our DFT code, 12 runs (184 to 224 atoms): 13 to 258 s each on one H200.", "search for the second interface's translation with the learned potential PET-MAD (224 atoms): 684 s on 8 vCPUs (AMD EPYC).", "r²SCAN+rVV10 relaxation of a bulk crystal, in our DFT code (2 atoms): 11 s on 8 vCPUs (AMD EPYC).", "r²SCAN+rVV10 single point, in our DFT code, 4 runs (222 to 224 atoms): 53 to 238 s each on one H200.", "PBEsol relaxation of a bulk crystal, in our DFT code (2 atoms): 7 s on 8 vCPUs (AMD EPYC).", "PBEsol single point, in our DFT code, 5 runs (222 to 224 atoms): 29 to 74 s each on one H200.", "RPBE relaxation of a bulk crystal, in our DFT code (2 atoms): 13 s on 8 vCPUs (AMD EPYC).", "RPBE single point, in our DFT code, 5 runs (222 to 224 atoms): 33 to 114 s each on one H200.", "r²SCAN+rVV10 single point, in our DFT code (222 atoms): 81 s on one H100."]}